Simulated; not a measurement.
{"formula": "GdRuO3", "space_group": "Pnma", "property": "orbital make-up of the electronic states", "method": {"name": "r²SCAN, with Löwdin's projections of the states", "program": "our DFT code", "known_error": "In our tests on 61 crystals, our DFT code and VASP agreed within 0.05 eV on a centre and 1 point on a share nine times in ten, but another choice of orbitals often changes a share by 10 to 60% of itself, and typically moves a centre by 0.1 eV, or by 0.3 for an early metal's d and 0.7 for a metal's p."}, "notes": ["Our DFT code projects the states on free atoms' orbitals, made orthogonal by Löwdin's method, and our own script averages over energy, so counts and shares are approximate.", "A shell's centre is the mean energy of the middle 80% of its filled states, over all its element's atoms, and its marks are the means around their 10% and 90% points. Its count includes its share of the bonds, so a formally empty shell has one too.", "What a shell has below the lowest energy that is counted, as in the 2s bands of N, O and F, is left out, so its count can be short.", "r²SCAN puts Gd's filled 4f states about 3 eV too high, and its empty ones too low.", "Energies are from the valence-band top, and states are counted down to −12 eV. A shell may have gaps between its marks, so its centre is a mean and needn't be a level. Weight in a distant band can pull a mark far out, and the centre too.", "The shares of the highest filled and the lowest empty state are means over any states that are degenerate with them. Those within 0.3 eV can differ, since a flatter band nearby can outweigh that state.", "The rest of the states lies in shells that aren't named, such as most elements' outer s, or in no orbital, as between the atoms. Most metals' empty p shells aren't projected on, so their neighbours' counts and shares take in part of that weight.", "The d shell of Gd is wide enough to take in part of the neighbours' states, so its weight in the filled states can be too high.", "These states are calculated without spin–orbit coupling, which would split Gd 4f.", "The remaining notes are on the crystal's structure and ground state.", "r²SCAN can choose the wrong magnetic order, or give one to a crystal that really has none."], "caution": "The crystal's structure or ground state is in some doubt; see the notes after the results.", "structure": {"cell": {"a": 5.944, "b": 7.57, "c": 5.205}, "sites": [["Gd", "4c", 0.0794, 0.25, 0.4679], ["Ru", "4a", 0, 0, 0], ["O", "4c", 0.4464, 0.25, 0.6222], ["O", "8d", 0.1898, 0.555, 0.6795]], "relaxed_in": "r²SCAN", "starting_structure": "a guess, made by putting other elements into another crystal's structure, and relaxing or resizing it with learned potentials"}, "values": {"filled_shells": {"Gd 5d": {"electrons_per_atom": 1.2, "centre_eV": -5.09, "lower_mark_eV": -6.8, "upper_mark_eV": -2.1}, "Gd 4f": {"electrons_per_atom": 7.1, "centre_eV": -4.25, "lower_mark_eV": -4.8, "upper_mark_eV": -3.6}, "Ru 4d": {"electrons_per_atom": 6.3, "centre_eV": -2.75, "lower_mark_eV": -6.7, "upper_mark_eV": -0.3}, "O 2p": {"electrons_per_atom": 4.9, "centre_eV": -4.76, "lower_mark_eV": -6.8, "upper_mark_eV": -2.3}}, "shares_within_0.3_eV_of_the_valence_band_top_percent": {"Ru 4d": 73, "O 2p": 22, "Gd 5d": 2, "Gd 4f": 1, "the rest": 2}, "shares_within_0.3_eV_of_the_conduction_band_bottom_percent": {"Ru 4d": 73, "O 2p": 21, "Gd 5d": 3, "Gd 4f": 1, "the rest": 2}, "shares_of_the_highest_filled_state_percent": {"Ru 4d": 73, "O 2p": 21, "Gd 5d": 3, "Gd 4f": 1, "the rest": 2}, "shares_of_the_lowest_empty_state_percent": {"Ru 4d": 74, "O 2p": 19, "Gd 5d": 4, "Gd 4f": 1, "the rest": 2}}, "ground_state": {"method": "r²SCAN", "program": "our DFT code", "energy_above_hull_meV_per_atom": 65, "magnetic_order": "antiferromagnetic", "kind_of_order_is_decided_in_this_method": false}, "notes_on_the_results": {"notes": ["The remaining notes are on the crystal's structure and ground state.", "The magnetic order is undecided, since the lowest states are too close to rank with confidence.", "In its magnetic order, a distortion shifts atoms by up to 0.01 Å, which is averaged out in the structure that is given.", "Without a U, the gap in r²SCAN of a compound with moments on an open d shell can be several times too narrow.", "The ground state leaves out spin–orbit coupling, which is strong on Ru, and can change or remove the moments, and with them the order and any gap."]}, "run_times": {"this_property": ["Our DFT code, r²SCAN single point with density of states (20 atoms, 120 k-points, 880-point k-mesh for the density of states, spin-polarised): 9.4 min on 16 vCPUs (Intel Xeon)."]}}